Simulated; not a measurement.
{"formula": "Rb2Cd3O4", "space_group": "C2/c", "property": "band gap", "method": {"name": "HSE06, without phonons or spin–orbit coupling, but for the values that name the coupling", "program": "dft", "known_error": "In our tests on 31 oxides and halides of Zn, Cd, Ga, In, Ge, Sn or Sb, HSE06's gap was nearly always narrower than the measured one, by 0.55 eV on average."}, "values": {"band_gap_eV": 2.06, "gap_type": "direct", "valence_top_at": "Γ", "conduction_bottom_at": "Γ", "least_direct_gap_eV": 2.06, "band_gap_with_spin_orbit_eV": 2.06}, "structure": {"cell": {"a": 15.849, "b": 6.902, "c": 6.406, "beta": 104.84}, "sites": [["Rb", "8f", 0.1175, 0.11, 0.4751], ["Cd", "4e", 0, 0.5264, 0.25], ["Cd", "8f", 0.1867, 0.3852, 0.0818], ["O", "8f", 0.0504, 0.3049, 0.0497], ["O", "8f", 0.2283, 0.3634, 0.7792]], "relaxed_in": "r²SCAN", "starting_structure": "a guess, made by putting other elements into another crystal's structure, and relaxing or resizing it with learned potentials"}, "ground_state": {"method": "r²SCAN", "program": "dft", "energy_above_hull_meV_per_atom": 4, "band_gap_eV": 1.17, "magnetic_order": "none"}, "notes_on_the_results": {"notes": ["Spin–orbit coupling doesn't change the gap in r²SCAN on this structure, and so is taken not to change HSE06's."]}, "run_times": {"this_property": ["HSE06 single point with band energies (18 atoms, 48 k-points, bands at 2 k-points): 46 s on 16 vCPUs (Intel Xeon).", "r²SCAN+SOC single point with band energies (18 atoms, 32 k-points, with a search for the band edges over many further k-points): 36 s on 16 vCPUs (Intel Xeon).", "Together these used 22 vCPU-minutes.", "Of these, the runs added for a study of the band edges with spin–orbit coupling (methods run: r²SCAN+SOC) used 9.6 vCPU-minutes.", "A calculation may also rest on runs that weren't added for it."]}}